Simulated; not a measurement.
{"property": "local vibrational modes of a defect", "host": "zinc-blende InP", "formula": "InP", "defect": "C on a site of P paired with C on a site of P", "symbol": "C_P–C_P", "charge": "+2", "space_group_of_the_host": "F-43m", "series": ["Local modes of C on a site of P paired with another defect, in zinc-blende InP", "Local modes of C_P–C_P in zinc-blende InP, by charge", "Local modes of C_P–C_P(+2) across hosts"], "method": "Every value is calculated by DFT, and not measured, in the plane-wave PAW program VASP 6.6.1, and is in the meta-GGA r²SCAN unless it's under another method's name. The cell has 64 sites, on the lattice of r²SCAN in our DFT code, with a shifted 2×2×2 k-mesh, a cutoff of 500 eV and the PAW files C_GW_new, In_d and P_GW. Its charge has a uniform background, and its forces no correction for that. Each run began with a rough one in PBEsol, from neutral atoms, whose mismatch in charge can set off a BRMIX warning there. The form and spin that it starts from were the lowest at this charge in HSE06, in a search of many sites, shapes and spins in our DFT code, on an earlier build, in which this charge is stable for some Fermi levels. That leaves out states whose carrier spreads into the host's bands. Such a search misses a lower form in about 4% of cases. r²SCAN relaxed that start, and moved each light atom (C#2 and C#1) by ±0.02 Å along three axes. The other force constants began as the perfect supercell's in r²SCAN, with guessed springs for new bonds. Those that a local mode needs were then calculated, by further moves along it, until at least 95% of it lay along calculated moves. That analysis is by our own code. To compare methods, r²SCAN, the screened hybrid HSE06 and the GGAs PBEsol and RPBE were each set to relax the defect in a cell of 64 sites with one k-point, and to move it there along the highest of those modes, up to three (only the highest of a degenerate set), allowing for a small change in their shape. All keep that one lattice. Each method's own would change its values. There is no dispersion term, spin–orbit coupling, temperature or zero-point expansion of the lattice.", "lab_check": "For modes of heavier atoms, r²SCAN passed a check against 45 measured lines in semiconductors, with none in an oxide. It found no mode for one. Its harmonic values of the rest were 2.0% off on average and 9% at worst, and its changes between defects in one host were 8% off, with the right sign in 269 of the 270 that were over 3%. HSE06 was about 2% off, and PBEsol and RPBE 3 to 4% too low. Over both H and heavier atoms, 45 isotope shifts were 4.6% off. Most of the measured lines were read in abstracts, reviews and tables, and no mode in a gap of the host's bands was among them.", "known_error": "No larger cell was tried in this host. In silicon, a cell of this size with this k-mesh mostly gave wavenumbers up to 3% lower than one of 216 sites, and another structure for H beside Pt or Ag. Harder PAW files at 950 eV changed 115 defects' modes by 0.5% on average and 7% at most. Moving every atom changed three defects' by at most 0.2%. A mode near a band's edge can count as local in one cell and not in another, and one can be missed if it's weakly localised, above all in a gap, or if it lies mostly on a displaced neighbour. Under 1,000 cm⁻¹ HSE06's values, which come from its forces, are now and then rough. ", "definitions": "A local mode here lies outside the perfect crystal's phonon bands (over 1% above their top, or in a gap and 2.5% clear of them), and has at least 30% of its kinetic energy on the light atoms and their neighbours. The defect's other atoms may have modes of their own, which are given apart, and only where they were calculated and lie over 2% above the bands. The point group is that of the atoms within about 3 Å of the defect, to 0.05 Å. Modes that it makes degenerate are given as one, at their mean, since the cell's shape and its k-points can split them, and can lower the point group too. Wavenumbers are harmonic unless they're called anharmonic, and are for each element's commonest isotope. Whether a mode shows in infrared absorption or Raman scattering isn't calculated. A light atom's force constants and own wavenumbers are with every other atom held, along its three principal axes, and aren't lines of a spectrum. Its quartiles are those of the wavenumbers among which its kinetic energy along that axis is shared once all atoms move. Inside the host's bands these are rough, since they rest mostly on the perfect crystal's force constants, and are no sharp lines. A small v is a vacancy.", "notes": ["In the run with a net spin of 2 μB the energy stopped changing before the density was self-consistent, so that energy is rough.", "HSE06 has no value for a mode that may mix strongly with others in that method, or that it found unstable."], "structure_in_r²SCAN": {"shape": "One C lies 0.35 Å from a 4-fold site of P, with 1 C at 1.26 Å and 3 In at 2.33 to 2.58 Å. One C lies 0.91 Å from a 4-fold site of P, with 1 C at 1.26 Å and 3 In at 2.30 to 2.80 Å. A 4-fold site of P is empty, 4.53 Å from the C and 3.28 Å from the C. Those two atoms are 1.26 Å apart. Of the host's other atoms, these have drawn together: In–In from 4.18 to 3.08 Å.", "point_group": "Cs", "atoms_Å": {"C#1": "0.000 0.000 0.000", "C#2": "0.152 0.885 -0.885", "In#3": "1.383 2.260 -2.262", "In#4": "1.429 -1.301 1.300", "In#5": "-1.440 -1.255 -1.730", "In#6": "-1.442 1.731 1.254"}, "largest_force_left_eV/Å": 0.01}, "electrons_in_r²SCAN": {"net_spin_μB": 0, "least_gap_within_one_spin_at_the_k_point_eV": 1.59, "energies_of_other_net_spins_above_it_unrelaxed_with_64_sites_and_one_k_point_eV": {"2 μB": 1.5}}, "top_of_the_host's_phonon_bands_in_r²SCAN": "341 cm⁻¹, from the force constants of a perfect cell of 216 sites. Those lack the long-range field of the longest longitudinal optical waves, which may lie higher, or in a gap. Without that field a gap among the optical bands can also close, and a mode in it then isn't listed.", "local_modes": [{"r²SCAN_wavenumber_cm⁻¹": 1861, "degeneracy": 1, "lies": "445% above the host's phonon bands", "motion": "It mainly stretches C#1–C#2.", "shares_of_its_kinetic_energy": {"C#2": 0.51, "C#1": 0.49}, "moves_for_a_longest_of_1": {"C#1": "-0.10 -0.69 0.69", "C#2": "0.13 0.70 -0.70"}, "changes_of_bonds_with_those_moves": {"C#1–C#2": 1.98, "C#2–In#3": -0.91, "C#1–In#4": -0.72}, "direction_of_C#2's_move": "8° from a ⟨110⟩ direction", "isotopes_in_r²SCAN": [{"change": "¹³C in place of ¹²C at C#2 and C#1", "wavenumber_cm⁻¹": 1788, "shift_cm⁻¹": -73.2}], "by_method_with_64_sites_and_one_k_point_cm⁻¹": {"r²SCAN": 1875, "HSE06": 1912, "PBEsol": 1824, "RPBE": 1829}, "methods'_range_as_%_of_their_mean": 4.7}, {"r²SCAN_wavenumber_cm⁻¹": 249, "degeneracy": 1, "lies": "in the gap between the host's phonon bands, from 179 to 295 cm⁻¹", "shares_of_its_kinetic_energy": {"C#1": 0.58, "C#2": 0.12, "In#4": 0.04}, "moves_for_a_longest_of_1": {"C#1": "-1.00 0.00 0.00", "C#2": "-0.45 -0.02 0.02", "In#3": "0.04 0.03 -0.03", "In#4": "0.06 -0.04 0.04"}, "changes_of_bonds_with_those_moves": {"C#2–In#3": 0.32, "C#1–In#4": 0.7, "C#1–In#5": -0.58, "C#1–In#6": -0.57}, "direction_of_C#1's_move": "0° from a ⟨100⟩ direction", "isotopes_in_r²SCAN": [{"change": "¹³C in place of ¹²C at C#2 and C#1", "wavenumber_cm⁻¹": 242, "shift_cm⁻¹": -7.2}], "by_method_with_64_sites_and_one_k_point_cm⁻¹": {"r²SCAN": 250, "HSE06": 257, "PBEsol": 249, "RPBE": 257}, "methods'_range_as_%_of_their_mean": 3.4}, {"r²SCAN_wavenumber_cm⁻¹": 219, "degeneracy": 1, "lies": "in the gap between the host's phonon bands, from 179 to 295 cm⁻¹", "shares_of_its_kinetic_energy": {"C#2": 0.7, "C#1": 0.18, "In#3": 0.02}, "moves_for_a_longest_of_1": {"C#1": "0.47 0.12 -0.13", "C#2": "-0.94 0.24 -0.25", "In#3": "0.05 -0.01 0.01", "In#5": "0.01 -0.03 0.04", "In#6": "0.00 -0.04 0.03"}, "changes_of_bonds_with_those_moves": {"C#2–In#3": 0.23, "C#1–In#4": -0.16, "C#1–In#5": 0.22, "C#1–In#6": 0.23}, "direction_of_C#2's_move": "20° from a ⟨100⟩ direction", "isotopes_in_r²SCAN": [{"change": "¹³C in place of ¹²C at C#2 and C#1", "wavenumber_cm⁻¹": 211, "shift_cm⁻¹": -7.6}], "note": "In a cell of 64 sites with one k-point it changed its shape, or by over 6%, so its value is less sure, and the methods aren't compared on it."}, {"r²SCAN_wavenumber_cm⁻¹": 213, "degeneracy": 1, "lies": "in the gap between the host's phonon bands, from 179 to 295 cm⁻¹", "shares_of_its_kinetic_energy": {"C#1": 0.46, "C#2": 0.41}, "moves_for_a_longest_of_1": {"C#1": "0.00 -0.71 -0.70", "C#2": "0.00 -0.68 -0.67", "In#3": "0.00 0.04 0.04", "In#4": "0.00 0.04 0.04"}, "changes_of_bonds_with_those_moves": {"C#1–In#5": -0.85, "C#1–In#6": 0.85}, "direction_of_C#1's_move": "0° from a ⟨110⟩ direction", "isotopes_in_r²SCAN": [{"change": "¹³C in place of ¹²C at C#2 and C#1", "wavenumber_cm⁻¹": 206, "shift_cm⁻¹": -7.3}]}, {"r²SCAN_wavenumber_cm⁻¹": 190, "degeneracy": 1, "lies": "in the gap between the host's phonon bands, from 179 to 295 cm⁻¹", "shares_of_its_kinetic_energy": {"C#2": 0.32, "C#1": 0.24, "In#3": 0.06, "In#4": 0.04, "In#6": 0.04, "In#5": 0.04}, "moves_for_a_longest_of_1": {"C#1": "0.00 -0.61 -0.61", "C#2": "0.00 0.71 0.71", "In#3": "0.00 -0.10 -0.10", "In#4": "0.00 0.09 0.09", "In#5": "0.00 0.08 -0.08", "In#6": "0.00 -0.08 0.08"}, "changes_of_bonds_with_those_moves": {"C#1–In#5": -0.69, "C#1–In#6": 0.69}, "direction_of_C#2's_move": "0° from a ⟨110⟩ direction", "isotopes_in_r²SCAN": [{"change": "¹³C in place of ¹²C at C#2 and C#1", "wavenumber_cm⁻¹": 187, "shift_cm⁻¹": -3.8}]}], "light_atoms_in_r²SCAN": [{"atom": "C#2", "neighbours_Å": {"C#1": 1.26, "In#3": 2.303}, "angle_between_them_°": 155, "principal_axes": [{"axis": "-0.13 -0.70 0.70", "force_constant_eV/Å²": 79.5, "own_wavenumber_cm⁻¹": 1342, "quartiles_cm⁻¹": [310, 1860, 1860]}, {"axis": "-0.99 0.10 -0.09", "force_constant_eV/Å²": 2.36, "own_wavenumber_cm⁻¹": 231, "quartiles_cm⁻¹": [220, 220, 250]}, {"axis": "0.00 0.71 0.71", "force_constant_eV/Å²": 1.7, "own_wavenumber_cm⁻¹": 197, "quartiles_cm⁻¹": [190, 190, 210]}]}, {"atom": "C#1", "neighbours_Å": {"C#2": 1.26, "In#4": 2.329, "In#5": 2.577, "In#6": 2.578}, "principal_axes": [{"axis": "-0.10 -0.70 0.70", "force_constant_eV/Å²": 77.1, "own_wavenumber_cm⁻¹": 1322, "quartiles_cm⁻¹": [310, 340, 1860]}, {"axis": "-1.00 0.06 -0.07", "force_constant_eV/Å²": 2.78, "own_wavenumber_cm⁻¹": 251, "quartiles_cm⁻¹": [250, 250, 250]}, {"axis": "0.00 0.71 0.71", "force_constant_eV/Å²": 1.75, "own_wavenumber_cm⁻¹": 199, "quartiles_cm⁻¹": [190, 210, 210]}]}], "bonds_by_method_with_64_sites_and_one_k_point_Å": {"C#1–C#2": {"r²SCAN": 1.26, "HSE06": 1.256, "PBEsol": 1.269, "RPBE": 1.269}}, "host_crystal": {"primitive_cell_Å": ["2.9534 -2.9534 0.0000", "-2.9534 0.0000 -2.9533", "2.9534 2.9534 0.0000"], "supercell_matrices": {"64 sites": [[-2, -4, -2], [-2, 0, 2], [-2, 0, -2]]}}, "run_times": ["r²SCAN relaxation, force constants and local modes, in VASP, in the small cell, on a 2×2×2 k-mesh (64 atoms): 4,453 s on 32 vCPUs (Intel Xeon).", "r²SCAN relaxation and displacements, in VASP, in the small cell (64 atoms): 1,668 s on 16 vCPUs (AMD EPYC).", "HSE06 relaxation and displacements, in VASP, in the small cell (64 atoms): 4,799 s on 32 vCPUs (AMD EPYC).", "PBEsol relaxation and displacements, in VASP, in the small cell (64 atoms): 505 s on 16 vCPUs (AMD EPYC).", "RPBE relaxation and displacements, in VASP, in the small cell (64 atoms): 612 s on 16 vCPUs (Intel Xeon).", "r²SCAN single point at another spin, in VASP, in the small cell (64 atoms): 272 s on 16 vCPUs (AMD EPYC)."]}